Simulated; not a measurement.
{"property": "local vibrational modes of a defect", "host": "β-Ga₂O₃", "formula": "Ga2O3", "defect": "C on a site of O", "symbol": "C_O", "charge": "+4", "space_group_of_the_host": "C2/m", "series": ["Local modes of an atom on a site of O in β-Ga₂O₃", "Local modes of C_O in β-Ga₂O₃, by charge", "Local modes of C_O(+4) across hosts"], "method": "Every value is calculated by DFT, and not measured, in the plane-wave PAW program VASP 6.6.1, and is in the meta-GGA r²SCAN unless it's under another method's name. The cell has 170 sites, on the lattice of r²SCAN in our DFT code, with one mean-value k-point, a cutoff of 500 eV and the PAW files C_GW_new, Ga_d_GW and O_GW_new. Its charge has a uniform background, and its forces no correction for that. Each run began with a rough one in PBEsol, from neutral atoms, whose mismatch in charge can set off a BRMIX warning there. The form and spin that it starts from were the lowest at this charge in HSE06, in a search of many sites, shapes and spins in our DFT code, on an earlier build, in which this charge is stable for some Fermi levels. That leaves out states whose carrier spreads into the host's bands. Such a search misses a lower form in about 4% of cases. r²SCAN relaxed that start, and moved the light atom (C#1) by ±0.02 Å along three axes. The other force constants began as the perfect supercell's in r²SCAN, with guessed springs for new bonds. Those that a local mode needs were then calculated, by further moves along it, until at least 95% of it lay along calculated moves. That analysis is by our own code. To compare methods, r²SCAN, the screened hybrid HSE06 and the GGAs PBEsol and RPBE were each set to relax the defect in a cell of 80 sites with one k-point, and to move it there along the highest of those modes, up to three (only the highest of a degenerate set), allowing for a small change in their shape. All keep that one lattice. Each method's own would change its values. There is no dispersion term, spin–orbit coupling, temperature or zero-point expansion of the lattice.", "lab_check": "For modes of heavier atoms, r²SCAN passed a check against 45 measured lines in semiconductors, with none in an oxide. It found no mode for one. Its harmonic values of the rest were 2.0% off on average and 9% at worst, and its changes between defects in one host were 8% off, with the right sign in 269 of the 270 that were over 3%. HSE06 was about 2% off, and PBEsol and RPBE 3 to 4% too low. Over both H and heavier atoms, 45 isotope shifts were 4.6% off. Most of the measured lines were read in abstracts, reviews and tables, and no mode in a gap of the host's bands was among them.", "known_error": "Most defects' modes in such crystals differ by under 3% between this cell and a smaller one. But among those for which the smaller was given up, as here, they differed by up to 15%, and no cell larger than this one was tried. Harder PAW files at 950 eV changed 115 defects' modes by 0.5% on average and 7% at most. Moving every atom changed three defects' by at most 0.2%. A mode near a band's edge can count as local in one cell and not in another, and one can be missed if it's weakly localised, above all in a gap, or if it lies mostly on a displaced neighbour. Under 1,000 cm⁻¹ HSE06's values, which come from its forces, are now and then rough. ", "definitions": "A local mode here lies outside the perfect crystal's phonon bands (over 1% above their top, or in a gap and 2.5% clear of them), and has at least 30% of its kinetic energy on the light atoms and their neighbours. The defect's other atoms may have modes of their own, which are given apart, and only where they were calculated and lie over 2% above the bands. The point group is that of the atoms within about 3 Å of the defect, to 0.05 Å. Modes that it makes degenerate are given as one, at their mean, since the cell's shape and its k-points can split them, and can lower the point group too. Wavenumbers are harmonic unless they're called anharmonic, and are for each element's commonest isotope. Whether a mode shows in infrared absorption or Raman scattering isn't calculated. A light atom's force constants and own wavenumbers are with every other atom held, along its three principal axes, and aren't lines of a spectrum. Its quartiles are those of the wavenumbers among which its kinetic energy along that axis is shared once all atoms move. Inside the host's bands these are rough, since they rest mostly on the perfect crystal's force constants, and are no sharp lines. A small v is a vacancy.", "notes": ["The partly guessed force constants suggest a further mode above the host's bands, on the defect's other atoms. It wasn't calculated, and may be false.", "A smaller cell, of 80 sites, was tried first and given up. A light atom's bond came out 1.5% off the search's."], "structure_in_r²SCAN": {"shape": "One Ga lies between the sites, with 4 O at 1.84 to 2.36 Å and 1 Ga at 2.56 Å. One C lies between the sites, with 3 O at 1.28 to 1.30 Å. A 4-fold site of Ga is empty, 1.00 Å from the Ga and 1.75 Å from the C. A 3-fold site of O is empty, 1.13 Å from the Ga and 2.88 Å from the C. The two empty sites are 1.84 Å apart. Those two atoms are 2.53 Å apart. Of the host's other atoms, these have drawn apart: Ga–O from 1.94 to 2.57 Å, O–Ga from 2.08 to 2.91 Å and Ga–O from 1.94 to 2.61 Å.", "point_group": "C1", "atoms_Å": {"C#1": "0.000 0.000 0.000", "O#2": "0.201 -0.339 1.215", "O#3": "0.894 -0.269 -0.889", "O#4": "-1.082 0.668 -0.255", "Ga#5": "2.460 -0.099 0.587"}, "largest_force_left_eV/Å": 0.01}, "electrons_in_r²SCAN": {"net_spin_μB": 0, "least_gap_within_one_spin_at_the_k_point_eV": 3.36, "energies_of_other_net_spins_above_it_unrelaxed_with_80_sites_and_one_k_point_eV": {"2 μB": 3.29}}, "top_of_the_host's_phonon_bands_in_r²SCAN": "809 cm⁻¹, from the force constants of a perfect cell of 170 sites. Those lack the long-range field of the longest longitudinal optical waves, which may lie higher, or in a gap. Without that field a gap among the optical bands can also close, and a mode in it then isn't listed.", "local_modes": [{"r²SCAN_wavenumber_cm⁻¹": 1460, "degeneracy": 1, "lies": "80% above the host's phonon bands", "shares_of_its_kinetic_energy": {"C#1": 0.73, "O#2": 0.18, "O#3": 0.08}, "moves_for_a_longest_of_1": {"C#1": "0.18 0.12 -0.98", "O#2": "0.05 -0.11 0.41", "O#3": "-0.16 0.04 0.24", "O#4": "0.01 -0.02 0.08"}, "changes_of_bonds_with_those_moves": {"C#1–O#2": 1.36, "C#1–O#3": -1.05, "C#1–O#4": -0.14}, "isotopes_in_r²SCAN": [{"change": "¹³C in place of ¹²C at C#1", "wavenumber_cm⁻¹": 1418, "shift_cm⁻¹": -41.5}, {"change": "¹⁸O in place of ¹⁶O at O#2", "wavenumber_cm⁻¹": 1447, "shift_cm⁻¹": -12.5}], "by_method_with_80_sites_and_one_k_point_cm⁻¹": {"r²SCAN": 1400, "HSE06": 1467, "PBEsol": 1384, "RPBE": 1466}, "methods'_range_as_%_of_their_mean": 5.8}, {"r²SCAN_wavenumber_cm⁻¹": 1428, "degeneracy": 1, "lies": "76% above the host's phonon bands", "shares_of_its_kinetic_energy": {"C#1": 0.73, "O#4": 0.15, "O#3": 0.07, "O#2": 0.03}, "moves_for_a_longest_of_1": {"C#1": "0.89 -0.44 0.09", "O#2": "-0.08 0.06 -0.15", "O#3": "-0.20 0.08 0.16", "O#4": "-0.32 0.20 -0.10"}, "changes_of_bonds_with_those_moves": {"C#1–O#2": -0.52, "C#1–O#3": -0.92, "C#1–O#4": 1.38}, "isotopes_in_r²SCAN": [{"change": "¹³C in place of ¹²C at C#1", "wavenumber_cm⁻¹": 1387, "shift_cm⁻¹": -41.0}, {"change": "¹⁸O in place of ¹⁶O at O#4", "wavenumber_cm⁻¹": 1416, "shift_cm⁻¹": -11.4}], "by_method_with_80_sites_and_one_k_point_cm⁻¹": {"r²SCAN": 1487, "HSE06": 1528, "PBEsol": 1464, "RPBE": 1329}, "methods'_range_as_%_of_their_mean": 13.7}, {"r²SCAN_wavenumber_cm⁻¹": 1075, "degeneracy": 1, "lies": "33% above the host's phonon bands", "motion": "It's mostly a motion of other atoms, with under a tenth of its kinetic energy on C#1.", "shares_of_its_kinetic_energy": {"O#4": 0.37, "O#3": 0.32, "O#2": 0.31}, "moves_for_a_longest_of_1": {"C#1": "0.01 -0.01 0.11", "O#2": "0.16 -0.27 0.85", "O#3": "0.61 -0.15 -0.68", "O#4": "-0.80 0.47 -0.37"}, "changes_of_bonds_with_those_moves": {"C#1–O#2": 0.81, "C#1–O#3": 0.99, "C#1–O#4": 1.01}, "by_method_with_80_sites_and_one_k_point_cm⁻¹": {"r²SCAN": 1073, "HSE06": 1109, "PBEsol": 1052, "RPBE": 1035}, "methods'_range_as_%_of_their_mean": 7.0}], "light_atoms_in_r²SCAN": [{"atom": "C#1", "neighbours_Å": {"O#2": 1.278, "O#3": 1.289, "O#4": 1.297}, "principal_axes": [{"axis": "0.56 -0.08 -0.83", "force_constant_eV/Å²": 70.9, "own_wavenumber_cm⁻¹": 1268, "quartiles_cm⁻¹": [770, 1460, 1460]}, {"axis": "0.73 -0.44 0.53", "force_constant_eV/Å²": 68.0, "own_wavenumber_cm⁻¹": 1241, "quartiles_cm⁻¹": [730, 1430, 1430]}, {"axis": "-0.41 -0.89 -0.19", "force_constant_eV/Å²": 20.8, "own_wavenumber_cm⁻¹": 686, "quartiles_cm⁻¹": [610, 770, 790]}]}], "bonds_by_method_with_80_sites_and_one_k_point_Å": {"mean from C#1 to O#2, O#3 and O#4": {"r²SCAN": 1.289, "HSE06": 1.281, "PBEsol": 1.294, "RPBE": 1.3}}, "host_crystal": {"primitive_cell_Å": ["0.0000 3.0398 0.0000", "-1.3888 0.0000 5.6410", "6.1283 -1.5199 0.0022"], "supercell_matrices": {"170 sites": [[-2, -2, -1], [-4, 1, 0], [1, -1, -2]], "80 sites": [[-1, 1, -1], [2, 0, -1], [-3, -1, -1]]}}, "run_times": ["r²SCAN relaxation, force constants and local modes, in VASP, in the small cell (80 atoms): 4,291 s on 16 vCPUs (Intel Xeon).", "r²SCAN relaxation, force constants and local modes, in VASP, in the main cell (170 atoms): 11,267 s on 32 vCPUs (Intel Xeon).", "r²SCAN relaxation and displacements, in VASP, in the small cell (80 atoms): 2,944 s on 16 vCPUs (Intel Xeon).", "HSE06 relaxation and displacements, in VASP, in the small cell (80 atoms): 5,783 s on 32 vCPUs (AMD EPYC).", "PBEsol relaxation and displacements, in VASP, in the small cell (80 atoms): 755 s on 16 vCPUs (AMD EPYC).", "RPBE relaxation and displacements, in VASP, in the small cell (80 atoms): 1,092 s on 16 vCPUs (AMD EPYC).", "r²SCAN single point at another spin, in VASP, in the small cell (80 atoms): 203 s on 16 vCPUs (Intel Xeon)."]}